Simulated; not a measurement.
{"material": "Pm-3m SrMnO₃(100) on I4mm BaSrTi₂O₆(110) [perovskite (100)]", "family": "junctions of semiconductors and insulators", "design": {"substrate": "BaSrTi2O6", "film": "SrMnO3", "fit": 1}, "method": "One abrupt interface between two stoichiometric slabs in vacuum, at 0 K, with the film strained to the substrate. Indices are on the axes of each space group's standard setting. Each crystal was relaxed beforehand in r²SCAN+rVV10 in VASP. The learned potential PET-MAD ranked its faces and endings, and with D3 chose the arrangement, and but for magnetic metals and some other magnets set the film's thinning and inner displacements and each slab's far face, which DFT holds as they are. r²SCAN+rVV10 in our DFT code (PAW, 480 eV, dipole correction) relaxed up to 6 Å on each side of the interface, and the same atoms of each slab alone, for up to three pairs of endings. The values are those of the pair with the highest work of separation less the cost of its two cuts, which is the potential's less what the bare slabs gain in DFT. Band edges are those of the unstrained bulk crystals in HSE06, plus any spin–orbit shift from r²SCAN in VASP, lined up by the atoms' potentials in each slab's middle, and followed to the interface along any field there.", "check_against_measurements": {"summary": "The valence offsets were compared with published measurements on 103 pairs, whatever face was measured, and the conduction offsets on 40, many of them derived from measured gaps. They were 0.91 and 0.93 eV off (root mean square). Half of the valence offsets were within 0.38 eV, but 19 missed by over 1 eV, and the worst by 3.9 eV. Sorted afterwards, those with a face that is said to be made neutral by a partly filled plane, or with a warning of a field, did no better than predicting no change, and those with a gap of over 6 eV were about 1.2 eV off. The work and the dipole are unchecked. About a fifth of the library was added after this comparison: most of its magnets, ordered alloys and semimetals, every crystal of over 24 atoms, and those with Pr, Nd or a noble gas.", "properties": {"valence offset": {"bar": "missed, with a mean error in a change of 0.92 eV, against a bar of 0.35 and 1.76 for predicting no change", "least_change_taken_as_resolved": "0.95 eV"}, "conduction offset": {"bar": "missed, with a mean error in a change of 0.70 eV, against a bar of 0.35 and 1.42 for predicting no change", "least_change_taken_as_resolved": "0.95 eV"}}}, "known_limit": "Our DFT code often warns that a k-mesh, which is shifted off Γ, lacks the crystal's symmetry. For 107 bulk crystals with that warning, the HSE06 gaps were within 0.1 eV of VASP's. Its effect on the slabs is untested.", "warnings": ["HSE06 can miss a magnet's gap by over 1 eV. It makes those of iron(III)'s and chromium(III)'s oxides too wide, and those of manganese(II)'s compounds too narrow.", "BaSrTi₂O₆ is a small ordered cell, which stands for a crystal whose mixed atoms are usually disordered. Its gap and band edges may differ from a random one's by a few tenths of an eV.", "Nothing tests how far the two crystals would react in time, or whether this interface could be grown. Other faces, endings or oxygen contents can give very different values."], "caution": "Some of these results are doubtful; see the notes after them.", "substrate": {"formula": "BaSrTi2O6", "space_group": "I4mm", "lattice_lengths_A": [5.577, 5.577, 7.928], "face": "(110)", "cells_in_the_ending": 1, "outer_planes_before_relaxing": "BaSrO₂, Ti₂O₄ at 2.0 Å", "on_the_relaxed_bare_face": "each element's outermost atom lies at a depth of 0.0 Å for Ba, 0.0 Å for O, 0.3 Å for Sr and 1.9 Å for Ti", "hse06_gap_eV": 3.31, "r2scan_rvv10_gap_without_spin_orbit_coupling_eV": 2.23, "spin_orbit_coupling_included": true, "bare_ionisation_energy_eV": 4.17, "bare_electron_affinity_eV": 0.86}, "film": {"formula": "SrMnO3", "space_group": "Pm-3m", "lattice_lengths_A": [3.789, 3.789, 3.789], "face": "(100)", "cells_in_the_ending": 1, "outer_planes_before_relaxing": "Mn₂O₄, Sr₂O₂ at 1.9 Å", "on_the_relaxed_bare_face": "each element's outermost atom lies at a depth of 0.0 Å for O, 0.1 Å for Mn and 1.7 Å for Sr", "space_group_note": "The group is that without the spins. The cell was relaxed in a magnetic order of lower symmetry.", "note": "The lattice lengths are the unstrained crystal's, and the bare levels the strained film's.", "hse06_gap_eV": 1.95, "r2scan_rvv10_gap_without_spin_orbit_coupling_eV": 0.97, "spin_orbit_coupling_included": false, "bare_ionisation_energy_eV": 7.77, "bare_electron_affinity_eV": 5.82}, "fit": "1 cell of SrMnO₃(100) on 1 of BaSrTi₂O₆(110), with [01-1] along [1-11], in 31.3 Å² and 110 atoms; the film is strained by +4.6% and +4.1% in the plane and −2.5% along its normal", "values": {"valence_offset_eV": 0.07, "conduction_offset_eV": -1.28, "work_of_separation_J_per_m2": 3.08, "shortest_distance_across_A": 1.88, "interface_dipole_eV": 3.68, "alignment": "between types I and II, as the two valence edges are nearly level"}, "standard_errors": {}, "definitions": {"valence_offset_eV": "The film's valence edge less the substrate's.", "conduction_offset_eV": "The film's conduction edge less the substrate's.", "work_of_separation_J_per_m2": "The energy to part the interface into two relaxed slabs, with the film still strained.", "shortest_distance_across_A": "The shortest distance between an atom of the substrate and one of the film.", "interface_dipole_eV": "How far joining raises the film's levels against the substrate's, from where a common vacuum level puts them."}, "search": ["the learned potential PET-MAD, with D3's dispersion, relaxed 32 placings of 4 pairs of endings, and has a work of separation of 2.66 J/m² for this one", "BaSrTi₂O₆ ends, before relaxing and in one cell of its face, in BaSrO₂, Ti₂O₄ at 2.0 Å", "SrMnO₃ ends, before relaxing and in one cell of its face, in Mn₂O₄, Sr₂O₂ at 1.9 Å", "BaSrTi₂O₆'s indices are on its ordered cell's axes, and its (110) is the (100) face of its parent perovskite", "the potential has no spin, and was given Ge in place of Mn"], "other_endings": ["in the same DFT with BaSrTi₂O₆ ending in Ti₂O₄, BaSrO₂ at 2.0 Å, which ranks 0.37 J/m² behind: valence offset +0.15 eV, conduction offset −1.20 eV, dipole +0.60 eV and work of separation 2.70 J/m², with a bare ionisation energy of 7.32 eV for BaSrTi₂O₆ and Mn–O nearest across (its joined cell's furthest atom, of O, moved 0.24 Å; less sure, for states deep in a bare slab's gap)", "in the same DFT with BaSrTi₂O₆ ending in Ti₂O₄, BaSrO₂ at 2.0 Å and SrMnO₃ ending in Sr₂O₂, Mn₂O₄ at 1.9 Å, which ranks 1.06 J/m² behind: valence offset +0.23 eV, conduction offset −1.13 eV, dipole −2.88 eV and work of separation 2.79 J/m², with a bare ionisation energy of 7.32 eV for BaSrTi₂O₆, a bare ionisation energy of 4.21 eV for SrMnO₃ and O–Ti nearest across (its joined cell's furthest atom, of Mn, moved 0.09 Å; less sure, for a field in a slab and states deep in a bare slab's gap)"], "bonding": "shortest distance across 1.88 Å (Mn–O, the film's atom first); contacts within 1.17 times their covalent radii and 0.7 Å of both atoms' shortest: Mn–O 6.4 per nm² at 1.88 Å, O–Sr 12.8 per nm² at 2.67–2.75 Å, O–Ba 12.8 per nm² at 2.74–2.78 Å", "magnetism": ["bulk SrMnO₃ is antiferromagnetic, with 2.7 µB on Mn, which came lowest from 4 collinear starts in VASP's r²SCAN before it was relaxed, by 11 meV for each magnetic atom; longer and non-collinear orders weren't tried, and the real crystal's may differ", "in our DFT code's spheres, which differ from VASP's, its magnetic atoms nearest the interface have 2.4 µB on Mn, against 2.2 µB on Mn at the bare face; inside the slab they have 2.4 µB on Mn", "SrMnO₃'s cells are counted as magnetic ones, and its slab's moments needn't cancel", "SrMnO₃'s edges leave out spin–orbit coupling", "with spins started as in the bulk, the joined cell has 0.0 µB, and its parts 0.0"], "moments_of_the_structures_atoms_bohr_magnetons": [0.0, 0.0, -0.0, 0.0, 0.0, 0.0, 0.0, 0.0, 0.0, 0.0, -0.0, 0.0, 0.0, -0.0, -0.0, -0.0, 0.0, 0.0, -0.0, 0.0, -0.0, -0.0, 0.0, -0.0, -0.0, -0.0, 0.0, 0.0, 0.0, -0.0, -0.0, 0.0, -0.0, -0.0, 0.0, 0.0, -0.0, 0.0, -0.0, 0.0, 0.0, 0.0, 0.0, 0.0, -0.0, -0.0, 0.0, -0.0, -0.03, 0.03, -0.0, 0.06, -0.0, -0.06, 2.39, -0.0, 0.0, -2.39, -0.0, -0.0, 0.0, -0.01, 0.0, 0.01, 2.39, -0.0, -0.0, -2.39, 0.0, -0.0, -0.0, -0.0, -0.0, 0.0, 2.38, 0.0, 0.0, -2.38, -0.0, -0.0, -0.0, 0.0, 0.0, -0.0, 2.38, -0.0, -0.0, -2.38, 0.0, 0.0, -0.0, -0.01, 0.0, 0.01, 2.35, 0.03, 0.04, -2.35, -0.04, -0.04, 0.0, -0.0, -0.0, 0.0, 2.36, 0.04, 0.04, -2.36, -0.04, -0.04], "structure": {"cell_A": [[5.592, 0.0, 0.0], [-0.029, 5.591, 0.0], [0.0, 0.0, 53.76]], "symbols": "O Ti Ti O O O Ba Sr O O O Ti Ti O O O Ba Sr O O O Ti Ti O O O Ba Sr O O O Ti Ti O O O Ba Sr O O O Ti Ti O O O Ba Sr O O Sr O Sr O Mn O O Mn O O Sr O Sr O Mn O O Mn O O Sr O Sr O Mn O O Mn O O Sr O Sr O Mn O O Mn O O Sr O Sr O Mn O O Mn O O Sr O Sr O Mn O O Mn O O", "substrate_atoms": 50, "positions_from_the_learned_potential_A": [[1.27, 4.21, 6.91], [2.86, 0.03, 7.03], [0.06, 2.83, 7.02], [4.03, 4.24, 6.93], [1.28, 1.48, 6.92], [4.05, 1.43, 6.91], [5.58, 0.03, 8.83], [2.8, 2.83, 8.75], [5.5, 2.84, 8.88], [2.73, 0.04, 8.88], [4.1, 1.44, 10.85], [0.03, 2.81, 10.88], [2.85, 0.02, 10.88], [1.3, 1.45, 10.87], [4.09, 4.26, 10.86], [1.29, 4.23, 10.87], [2.76, 2.82, 12.82], [5.58, 0.01, 12.82], [2.74, 0.05, 12.82], [5.53, 2.85, 12.82], [1.32, 4.25, 14.79], [2.77, 5.59, 14.79], [-0.01, 2.79, 14.79], [4.11, 4.25, 14.79], [1.33, 1.46, 14.79], [4.13, 1.45, 14.8], [5.57, 0.02, 16.77], [2.77, 2.8, 16.77], [5.52, 2.84, 16.77], [2.75, 0.06, 16.77], [4.13, 1.45, 18.73], [-0.01, 2.79, 18.74], [2.77, 5.59, 18.74], [1.33, 1.46, 18.74], [4.11, 4.25, 18.74], [1.32, 4.25, 18.74], [2.75, 2.81, 20.7], [5.55, 5.59, 20.71], [2.75, 0.05, 20.7], [5.53, 2.86, 20.7], [1.34, 4.27, 22.64], [2.74, 5.55, 22.67], [5.55, 2.76, 22.67], [4.12, 4.27, 22.65], [1.33, 1.47, 22.65], [4.15, 1.47, 22.65], [5.56, 0.03, 24.62], [2.75, 2.82, 24.66], [5.53, 2.84, 24.64], [2.75, 0.06, 24.64], [5.56, 0.04, 46.66], [5.53, 2.84, 46.85], [2.75, 2.84, 46.66], [2.76, 0.04, 46.85], [5.54, 2.84, 45.02], [4.15, 1.44, 44.98], [1.35, 1.44, 44.98], [2.76, 0.04, 45.02], [1.34, 4.24, 44.98], [4.13, 4.23, 44.98], [2.74, 2.84, 43.12], [2.76, 0.05, 43.15], [5.55, 0.05, 43.12], [5.54, 2.84, 43.15], [2.76, 0.04, 41.29], [1.34, 4.24, 41.29], [4.13, 4.24, 41.29], [5.54, 2.84, 41.29], [4.15, 1.44, 41.29], [1.35, 1.44, 41.29], [5.55, 0.04, 39.45], [5.54, 2.84, 39.45], [2.74, 2.84, 39.45], [2.76, 0.04, 39.45], [5.54, 2.84, 37.6], [4.15, 1.44, 37.6], [1.35, 1.44, 37.6], [2.76, 0.04, 37.6], [1.34, 4.24, 37.6], [4.13, 4.24, 37.6], [2.74, 2.84, 35.75], [2.76, 0.04, 35.75], [5.55, 0.04, 35.75], [5.54, 2.84, 35.75], [2.76, 0.04, 33.91], [1.34, 4.24, 33.91], [4.13, 4.24, 33.91], [5.54, 2.84, 33.91], [4.15, 1.44, 33.91], [1.35, 1.44, 33.91], [5.55, 0.04, 32.06], [5.54, 2.84, 32.06], [2.74, 2.84, 32.06], [2.76, 0.04, 32.06], [5.54, 2.84, 30.21], [4.15, 1.44, 30.2], [1.35, 1.44, 30.2], [2.76, 0.04, 30.21], [1.33, 4.24, 30.21], [4.13, 4.24, 30.21], [2.74, 2.84, 28.36], [2.75, 0.04, 28.35], [5.55, 0.04, 28.37], [5.54, 2.84, 28.35], [2.76, 0.03, 26.51], [1.36, 4.21, 26.51], [4.11, 4.21, 26.51], [5.54, 2.83, 26.51], [4.13, 1.46, 26.51], [1.37, 1.46, 26.51]], "relaxed_positions_A": [[1.27, 4.21, 6.91], [2.86, 0.03, 7.03], [0.06, 2.83, 7.02], [4.03, 4.24, 6.93], [1.28, 1.48, 6.92], [4.05, 1.43, 6.91], [5.58, 0.03, 8.83], [2.8, 2.83, 8.75], [5.5, 2.84, 8.88], [2.73, 0.04, 8.88], [4.1, 1.44, 10.85], [0.03, 2.81, 10.88], [2.85, 0.02, 10.88], [1.3, 1.45, 10.87], [4.09, 4.26, 10.86], [1.29, 4.23, 10.87], [2.76, 2.82, 12.82], [5.58, 0.01, 12.82], [2.74, 0.05, 12.82], [5.53, 2.85, 12.82], [1.32, 4.25, 14.79], [2.77, 5.59, 14.79], [-0.01, 2.79, 14.79], [4.11, 4.25, 14.79], [1.33, 1.46, 14.79], [4.13, 1.45, 14.8], [5.57, 0.02, 16.77], [2.77, 2.8, 16.77], [5.52, 2.84, 16.77], [2.75, 0.06, 16.77], [4.13, 1.45, 18.73], [-0.01, 2.79, 18.74], [2.77, 5.59, 18.74], [1.33, 1.46, 18.74], [4.11, 4.25, 18.74], [1.32, 4.25, 18.74], [2.75, 2.82, 20.7], [5.55, 5.59, 20.71], [2.74, 0.05, 20.7], [5.53, 2.86, 20.7], [1.33, 4.27, 22.65], [2.75, 5.57, 22.67], [5.56, 2.77, 22.67], [4.12, 4.27, 22.66], [1.33, 1.47, 22.66], [4.14, 1.47, 22.67], [5.56, 0.03, 24.63], [2.75, 2.8, 24.65], [5.53, 2.86, 24.64], [2.75, 0.07, 24.64], [5.55, 0.07, 46.64], [5.53, 2.86, 46.84], [2.74, 2.87, 46.64], [2.75, 0.06, 46.84], [5.53, 2.86, 45.01], [4.14, 1.46, 44.97], [1.35, 1.47, 44.97], [2.75, 0.07, 45.01], [1.33, 4.26, 44.97], [4.13, 4.26, 44.96], [2.73, 2.86, 43.1], [2.75, 0.07, 43.13], [5.55, 0.07, 43.1], [5.54, 2.86, 43.13], [2.75, 0.07, 41.28], [1.33, 4.26, 41.28], [4.13, 4.26, 41.28], [5.53, 2.86, 41.28], [4.14, 1.47, 41.28], [1.35, 1.47, 41.28], [5.55, 0.07, 39.43], [5.53, 2.86, 39.43], [2.74, 2.86, 39.43], [2.75, 0.07, 39.43], [5.53, 2.86, 37.59], [4.14, 1.47, 37.59], [1.35, 1.47, 37.59], [2.75, 0.07, 37.59], [1.33, 4.26, 37.59], [4.13, 4.26, 37.59], [2.74, 2.86, 35.74], [2.75, 0.07, 35.74], [5.55, 0.07, 35.74], [5.53, 2.86, 35.74], [2.75, 0.07, 33.89], [1.33, 4.26, 33.89], [4.13, 4.26, 33.89], [5.53, 2.86, 33.89], [4.14, 1.47, 33.89], [1.35, 1.47, 33.89], [5.55, 0.07, 32.05], [5.53, 2.86, 32.05], [2.74, 2.86, 32.05], [2.75, 0.07, 32.05], [5.54, 2.76, 30.2], [4.18, 1.51, 30.2], [1.3, 1.52, 30.2], [2.76, -0.03, 30.2], [1.36, 4.31, 30.2], [4.09, 4.31, 30.2], [2.74, 2.82, 28.37], [2.75, 0.13, 28.36], [5.55, 0.02, 28.37], [5.53, 2.92, 28.36], [2.76, -0.04, 26.51], [1.38, 4.28, 26.53], [4.06, 4.28, 26.53], [5.54, 2.76, 26.51], [4.16, 1.52, 26.52], [1.32, 1.53, 26.52]], "largest_force_eV_per_A": 0.022}, "notes_on_the_results": {"warnings": ["The slab of SrMnO₃ carries a field, by which its levels are put 0.15 eV lower at the interface than in its middle. The values are less sure for that.", "Alone, the slab of SrMnO₃ has states deep in its gap, as a face that isn't fully reconstructed does. Its bare levels, the dipole and the work may therefore be far from a real surface's, and so may the line-up where the crystals hardly bond."]}, "run_times": ["structure search with the learned potential PET-MAD and D3 (110 atoms): 315 s on 16 vCPUs (AMD EPYC).", "r²SCAN+rVV10 potentials and edges of a bulk crystal in our DFT code, 2 runs (10 atoms): 9 to 10 s each on 16 vCPUs (AMD EPYC).", "HSE06 band edges of a bulk crystal in our DFT code, 2 runs (10 atoms): 10 to 11 s each on 16 vCPUs (AMD EPYC).", "r²SCAN+rVV10 relaxation of a slab in our DFT code, 8 runs (50 to 110 atoms): 56 to 2,988 s each on 16 vCPUs (AMD EPYC).", "r²SCAN+rVV10 single point of a slab in our DFT code, 7 runs (50 to 110 atoms): 23 to 228 s each on 16 vCPUs (AMD EPYC, Intel Xeon)."]}